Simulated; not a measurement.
{"formula": "FrCaH3", "space_group": "Pm-3m", "property": "orbital make-up of the electronic states", "method": {"name": "r²SCAN, with Löwdin's projections of the states", "program": "our DFT code", "known_error": "In our tests on 61 crystals, our DFT code and VASP agreed within 0.05 eV on a centre and 1 point on a share nine times in ten, but another choice of orbitals often changes a share by 10 to 60% of itself, and typically moves a centre by 0.1 eV, or by 0.3 for an early metal's d and 0.7 for a metal's p."}, "notes": ["Our DFT code projects the states on free atoms' orbitals, made orthogonal by Löwdin's method, and our own script averages over energy, so counts and shares are approximate.", "A shell's centre is the mean energy of the middle 80% of its filled states, over all its element's atoms, and its marks are the means around their 10% and 90% points. Its count includes its share of the bonds, so a formally empty shell has one too.", "Energies are from the valence-band top, and states are counted down to −12 eV. A shell may have gaps between its marks, so its centre is a mean and needn't be a level. Weight in a distant band can pull a mark far out, and the centre too.", "The shares of the highest filled and the lowest empty state are means over any states that are degenerate with them. Those within 0.3 eV can differ, since a flatter band nearby can outweigh that state.", "The rest of the states lies in shells that aren't named, such as most elements' outer s, or in no orbital, as between the atoms. Most metals' empty p shells aren't projected on, so their neighbours' counts and shares take in part of that weight.", "The empty d shell of Ca is projected on for the shares, and not for the counts.", "The d shell of Ca is wide enough to take in part of the neighbours' states, so its weight in the filled states can be too high.", "The values leave out spin–orbit coupling.", "The remaining notes are on the crystal's structure and ground state.", "Rough estimates, from structures that learned potentials relaxed, put some other structures of this formula higher, and DFT didn't calculate them.", "Nearly all the compounds of Fr from which the hull is built are copies of like elements' compounds, so a missing competing phase is likelier than usual.", "The gap in r²SCAN is typically 20 to 30% too narrow, by our tests.", "With spin–orbit coupling a gap in r²SCAN is usually too narrow, so it needn't be nearer the real one than the gap without."], "structure": {"cell": {"a": 4.645}, "sites": [["Fr", "1a", 0, 0, 0], ["Ca", "1b", 0.5, 0.5, 0.5], ["H", "3c", 0, 0.5, 0.5]], "relaxed_in": "r²SCAN", "starting_structure": "a guess, made by putting other elements into another crystal's structure, with its cell estimated from like compounds, by learned potentials and a fit to DFT's volumes"}, "values": {"filled_shells": {"H 1s": {"electrons_per_atom": 1.6, "centre_eV": -0.69, "lower_mark_eV": -1.7, "upper_mark_eV": -0.3}}, "shares_within_0.3_eV_of_the_valence_band_top_percent": {"H 1s": 85, "Ca 3d": 5, "the rest": 10}, "shares_within_0.3_eV_of_the_conduction_band_bottom_percent": {"Ca 3d": 67, "H 1s": 2, "the rest": 31}, "shares_of_the_highest_filled_state_percent": {"H 1s": 92, "the rest": 8}, "shares_of_the_lowest_empty_state_percent": {"Ca 3d": 66, "the rest": 34}}, "ground_state": {"method": "r²SCAN", "program": "our DFT code", "energy_above_hull_meV_per_atom": 13, "magnetic_order": "none"}, "run_times": {"this_property": ["Our DFT code, r²SCAN single point with density of states, 2 runs (5 atoms, 6×6×6 k-mesh, 12×12×12 k-mesh for the density of states): 13 s each on 4 vCPUs (Intel Xeon).", "Of these, the runs added for the analysis of the shells (methods run: r²SCAN) used 52 vCPU-seconds.", "Of these, the runs added for the analysis of the band edges (methods run: r²SCAN) used 52 vCPU-seconds.", "A calculation may also rest on runs that weren't added for it."]}}